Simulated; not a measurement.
{"material": "amorphous Al₇₂Si₂₃Y₅ oxide", "family": "silicate, aluminate and oxynitride glasses", "design": {"Al": 72, "Mg": 0, "Sr": 0, "La": 0, "Y": 5, "Sc": 0, "Ta": 0, "Ti": 0, "nitrogen": 0}, "nominal_atomic_percent": {"Al": 27.53, "Si": 8.79, "Y": 1.91, "O": 61.76}, "method": "One small cell of this glass, which a learned potential quenched from the melt. r²SCAN in the DFT code relaxed the atoms without spin, in a cell whose volume the potential had set, and HSE06 was run on the result. A gap lies between a cell's highest filled and lowest empty levels at Γ, so tail and defect states count. The formation energy is from the elements' crystals and O₂ and N₂ molecules, with no correction. The quench is many orders of magnitude faster than any real melt's, and the glass has no hydrogen or pores, so a deposited film may be denser or lighter. This composition may crystallise or unmix when it is really melted.", "check_against_measurements": "None of these values has been checked against measurements.", "atoms_in_the_cell": {"Al": 23, "O": 50, "Si": 7, "Y": 1}, "shows_crystalline_order": false, "formation_energy_ev_per_atom": -3.088, "r2scan_gap_ev": 4.523, "hse06_gap_ev": 5.626, "relaxation": {"converged": true, "steps": 6, "energy_change_ev": -0.069, "largest_force_left_ev_per_angstrom": 0.036}, "structure_from_the_learned_potential": {"cubic_cell_side_angstrom": 9.955, "positions_angstrom": {"Al": [[0.035, 5.32, 0.374], [2.967, 1.604, 7.699], [6.046, 9.422, 7.453], [0.245, 5.526, 7.158], [9.027, 0.137, 7.51], [6.534, 5.483, 2.474], [7.973, 8.248, 2.695], [5.606, 3.52, 7.759], [8.091, 7.468, 5.887], [2.87, 3.775, 6.168], [0.671, 1.172, 5.56], [7.776, 4.682, 5.855], [5.261, 6.254, 6.941], [0.682, 7.897, 8.352], [7.294, 1.962, 5.525], [8.592, 3.382, 8.829], [2.444, 2.698, 3.242], [9.542, 6.025, 3.391], [1.933, 7.016, 2.683], [6.542, 5.017, 9.71], [1.069, 8.362, 5.432], [6.147, 9.734, 4.494], [0.971, 9.865, 2.625]], "O": [[0.798, 2.412, 4.031], [0.823, 1.13, 1.29], [0.296, 3.516, 9.911], [6.662, 3.743, 2.321], [3.886, 0.148, 7.506], [0.885, 9.823, 4.367], [3.399, 3.714, 4.35], [6.904, 6.237, 6.411], [6.137, 0.588, 6.067], [8.861, 4.353, 7.298], [8.803, 1.597, 8.616], [8.006, 6.518, 2.601], [1.559, 4.795, 6.435], [6.927, 8.945, 1.497], [9.947, 7.32, 6.654], [8.282, 3.324, 4.652], [2.021, 2.088, 6.277], [2.999, 1.063, 3.073], [2.367, 8.707, 2.34], [7.474, 8.526, 4.402], [2.417, 8.072, 8.461], [8.609, 2.022, 2.445], [0.696, 9.715, 6.791], [0.49, 6.172, 8.825], [2.754, 8.203, 5.844], [6.461, 1.396, 1.188], [0.786, 7.205, 4.03], [3.241, 6.124, 3.292], [2.307, 1.876, 9.242], [6.539, 3.388, 6.288], [7.724, 8.82, 7.061], [0.735, 6.332, 1.626], [4.364, 9.741, 1.137], [5.415, 5.215, 8.315], [8.304, 4.988, 9.885], [6.741, 3.277, 9.071], [9.424, 9.062, 2.212], [4.938, 7.949, 7.282], [5.668, 5.451, 3.972], [9.516, 9.033, 9.017], [6.24, 9.846, 9.113], [4.078, 5.414, 5.938], [4.769, 9.142, 3.684], [9.734, 4.415, 2.751], [8.77, 5.909, 5.006], [6.568, 1.429, 3.846], [2.28, 3.277, 1.629], [8.85, 1.24, 5.981], [5.825, 5.919, 0.992], [4.006, 3.013, 7.369]], "Si": [[1.473, 2.452, 0.506], [4.12, 5.266, 4.284], [6.961, 2.229, 2.459], [3.354, 8.577, 7.273], [5.884, 9.881, 0.699], [9.366, 3.071, 3.481], [3.705, 9.657, 2.621]], "Y": [[8.748, 0.41, 0.526]]}}, "structure_relaxed_by_dft": {"cubic_cell_side_angstrom": 9.955, "positions_angstrom": {"Al": [[0.042, 5.319, 0.351], [2.949, 1.609, 7.696], [6.036, 9.424, 7.458], [0.24, 5.526, 7.111], [9.047, 0.139, 7.517], [6.531, 5.489, 2.462], [7.977, 8.243, 2.695], [5.587, 3.537, 7.769], [8.094, 7.473, 5.908], [2.847, 3.779, 6.159], [0.663, 1.162, 5.567], [7.767, 4.685, 5.864], [5.256, 6.263, 6.954], [0.685, 7.882, 8.357], [7.291, 1.969, 5.528], [8.582, 3.385, 8.831], [2.448, 2.689, 3.254], [9.553, 6.023, 3.406], [1.943, 6.989, 2.67], [6.533, 5.013, 9.73], [1.073, 8.361, 5.432], [6.155, 9.737, 4.493], [0.978, 9.866, 2.631]], "O": [[0.797, 2.39, 4.033], [0.828, 1.121, 1.285], [0.308, 3.509, 9.922], [6.659, 3.745, 2.288], [3.885, 0.158, 7.507], [0.845, 9.81, 4.37], [3.41, 3.71, 4.358], [6.896, 6.245, 6.412], [6.127, 0.591, 6.067], [8.856, 4.357, 7.299], [8.804, 1.597, 8.623], [8.018, 6.512, 2.607], [1.537, 4.825, 6.333], [6.923, 8.945, 1.507], [9.944, 7.347, 6.651], [8.272, 3.323, 4.657], [2.006, 2.098, 6.279], [2.968, 1.033, 3.108], [2.377, 8.692, 2.352], [7.487, 8.531, 4.406], [2.414, 8.064, 8.432], [8.618, 2.037, 2.444], [0.722, 9.731, 6.807], [0.504, 6.146, 8.79], [2.765, 8.228, 5.815], [6.49, 1.398, 1.171], [0.805, 7.196, 4.025], [3.262, 6.102, 3.273], [2.288, 1.865, 9.237], [6.532, 3.39, 6.301], [7.714, 8.827, 7.077], [0.734, 6.329, 1.612], [4.358, 9.776, 1.155], [5.408, 5.227, 8.324], [8.301, 4.979, 9.896], [6.728, 3.289, 9.071], [9.435, 9.048, 2.206], [4.926, 7.965, 7.258], [5.685, 5.444, 3.973], [9.513, 9.025, 9.012], [6.215, 9.84, 9.124], [4.08, 5.433, 5.931], [4.783, 9.119, 3.683], [9.752, 4.412, 2.785], [8.781, 5.906, 5.029], [6.569, 1.429, 3.836], [2.312, 3.256, 1.637], [8.838, 1.231, 5.991], [5.813, 5.94, 0.994], [3.985, 3.027, 7.379]], "Si": [[1.485, 2.452, 0.512], [4.135, 5.264, 4.289], [6.974, 2.234, 2.458], [3.343, 8.598, 7.254], [5.883, 9.889, 0.714], [9.374, 3.071, 3.495], [3.705, 9.64, 2.636]], "Y": [[8.767, 0.392, 0.525]]}}, "run_times": ["a learned potential's quench at 7 K/ps in LAMMPS, 4 melts to a run, 4 runs (400 to 403 atoms): 2,579 to 3,887 s each on 4 vCPUs (AMD EPYC).", "a learned potential's quench of 6 small cells in LAMMPS (81 atoms): 257 s on 4 vCPUs (AMD EPYC).", "r²SCAN relaxation, 6 runs (81 atoms): 14 to 72 s each on 16 vCPUs (Intel Xeon).", "r²SCAN single point, 6 runs (81 atoms): 7 to 16 s each on 16 vCPUs (Intel Xeon).", "HSE06 single point, 6 runs (81 atoms): 18 to 46 s each on 16 vCPUs (Intel Xeon)."]}